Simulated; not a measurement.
{"formula": "Hf4MnRu3", "space_group": "P4/mmm", "property": "magnetocrystalline anisotropy and orbital moments", "method": {"name": "r²SCAN with spin–orbit coupling, in the projected form, by second variation, summed by tetrahedra", "program": "dft", "known_error": "On 20 ferromagnetic metals in our tests, given their measured structures and orders, it had the measured easy direction for 16 and the anisotropy constant within a factor of two for 10, but another order can reverse its sign. r²SCAN has no unique form for spins that can tilt. On 60 random magnets with small cells, in the DFT code but with smearing, older PAW data and coarser k-meshes, the spin–orbit part in its multicollinear form, which we trust less, differed from the projected form's by a median of 21%, and had the other sign for 6. In the projected form, second variation came within 10% of self-consistent runs for 56 of the 58 of those that had both."}, "notes": ["With so heavy an element, second variation can be a third off a self-consistent result.", "The anisotropy is for 0 K, and includes the dipolar energy. We haven't tested the orbital moments against measurements.", "An element's sites are numbered as they come in the structure."], "caution": "The crystal's structure or ground state is in some doubt; see the notes after the results.", "values": {"anisotropy_constant_MJ_per_m3": -0.03, "anisotropy_energy_meV_per_magnetic_atom": -0.025, "easy_plane_at_right_angles_to": "c", "direction_is_clear_of_the_k_point_error": false, "orbital_moments_μB": {"spins along c": {"Hf1": -0.008, "Mn": 0.02}, "spins along a": {"Hf1": -0.011, "Mn": 0.008}}}, "structure": {"cell": {"a": 3.206, "c": 12.873}, "sites": [["Hf", "2g", 0, 0, 0.1198], ["Hf", "2g", 0, 0, 0.3731], ["Mn", "1c", 0.5, 0.5, 0], ["Ru", "1d", 0.5, 0.5, 0.5], ["Ru", "2h", 0.5, 0.5, 0.2498]], "relaxed_in": "r²SCAN", "starting_structure": "a guess, made by putting other elements into a known structure and scaling its cell"}, "ground_state": {"method": "r²SCAN", "program": "dft", "energy_above_hull_meV_per_atom": 37, "magnetic_order": "ferromagnetic", "kind_of_order_is_decided_in_this_method": false}, "notes_on_the_results": {"notes": ["Spin–orbit coupling is added to the collinear state by second variation. In r²SCAN the spin moments within atomic spheres are Hf1 −0.08, Mn 0.63 μB.", "The spins come out lying in the plane at right angles to c. Along c they cost 0.0250 meV per magnetic atom more, so K = −0.030 MJ/m³, to within about 0.047 from the k-points and how they are summed. K is too near its error, so which direction is easier isn't settled.", "In meV per magnetic atom, the energy along a less that along c is made of −0.052 from spin–orbit coupling in second variation with smearing, +0.028 from removing the smearing and −0.002 from the dipolar fields between the atoms (without a sample's shape). Half the change in each element's spin–orbit energy is Hf −0.147, Mn +0.045, Ru +0.038. That splits what two elements cause together equally between them, and would add up to the first part if second order were exact. The shares leave out what removing the smearing adds, so they are at best a rough guide to which element causes the anisotropy.", "Orbital moments are means over a site's atoms, projected on orthogonalised (Löwdin) atomic orbitals, in second variation, and positive where parallel to the atom's spin.", "The dipolar part is summed over the spin density of the run without spin–orbit coupling. It leaves out each atom's field on itself, taking an atom to be all the points that lie nearest to it. With touching spheres as the atoms, it would be −0.0017 meV per magnetic atom, in place of −0.0018.", "In its projected form, r²SCAN sees the spin density only along the direction that is being tested, so a tilt of the spins away from that direction has no exchange field.", "The moments in this calculation differ from the ground state's by up to 0.14 μB, so it may be in another electronic state, with another anisotropy.", "The finest k-mesh has 2,304 points. The directions' energies are summed on it by tetrahedra, which have no smearing but converge more slowly with the k-mesh. The density, the spin and orbital moments and the elements' shares have a Gaussian smearing of 0.1 eV. The PAW data and the cutoff, of 528 eV, are the defaults of the DFT code.", "The remaining notes are on the crystal's structure and ground state.", "The magnetic order is undecided, since the lowest states are too close to rank with confidence. DFT often gives a metal weak moments that the real one lacks, so this one's may not be real."]}, "run_times": {"this_property": ["r²SCAN single point (8 atoms, 288 k-points, spin-polarised): 26 s on 4 vCPUs (Intel Xeon).", "NumPy and SciPy, dipolar sum over the spin density: 4 s on 4 vCPUs (Intel Xeon).", "r²SCAN single point with force-theorem magnetic anisotropy, continued from the converged state (8 atoms, 288 k-points, 2,304-point k-mesh for the non-self-consistent bands, spin-polarised): 2.4 min on 4 vCPUs (Intel Xeon).", "Together these used 12 vCPU-minutes."]}}